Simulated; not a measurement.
{"series": "Adsorption of aromatic rings on Ir(111), with a quarter layer of O in fcc hollows (2×2)", "what_changes": "the ring", "about": "These values are gathered from the members' own records, and the series may have further members that aren't given here. A pair of members is compared in the methods that have both. The methods disagree on it if two put it in opposite orders, each by more than any stated margin, and it's otherwise too close to tell if one is within that margin. Signs are counted likewise. A percentage is null where the mean size is within the margin. Agreement between methods doesn't show that they're right.", "quantities": [{"quantity": "adsorption energy, in eV", "methods_and_checks": ["Plane-wave PAW DFT, with one adsorbate in a periodic slab's cell. A learned potential proposed the poses, r²SCAN+rVV10 relaxed the best, and the other functionals took its lowest structure, which they relaxed again on metals and left as it was elsewhere, so another form may be lower in them. Each value is for the lowest structure found in which the adsorbate stays whole, counted from the clean slab and the free adsorbate, and is negative for binding. A member that reacted in every start, or in effect in its lowest structure, is missing. Reactions weren't searched for and no barrier was calculated, so a member with no remark on a lower product may be only metastable too. Members can also differ in their cell, as each one's coverage shows, and unlike surfaces in their slab's thickness and in how fully they're ended."], "members": [{"member": "C6H6", "note": "1.0 per nm²; C bonded to the surface's Ir at 2.14 Å, with 2 Ir–O bonds of the slab opened; its class is unchecked against measurements", "r²SCAN+rVV10": -1.77, "rev-vdW-DF2": -1.48, "vdW-DF2": 0.51}, {"member": "pyridine", "note": "1.0 per nm²; N bonded to the surface's Ir at 2.13 Å; the search also met a lower product of a reaction, at -2.43 eV in r²SCAN+rVV10; its class is unchecked against measurements", "r²SCAN+rVV10": -1.72, "rev-vdW-DF2": -1.51, "vdW-DF2": -1.12}, {"member": "pyrrole", "note": "1.0 per nm²; C bonded to the surface's O at 1.34 Å, with 2 Ir–O bonds of the slab opened; its class is unchecked against measurements", "r²SCAN+rVV10": -2.23, "rev-vdW-DF2": -1.91, "vdW-DF2": -0.29}, {"member": "benzotriazole", "note": "1.0 per nm²; N bonded to the surface's Ir at 2.04 Å, hydrogen-bonded; its class is unchecked against measurements", "r²SCAN+rVV10": -1.89, "rev-vdW-DF2": -1.65, "vdW-DF2": -1.23}], "agreement": {"margin": 0.05, "all methods": {"on_each_member's_sign": {"agree": 3, "disagree": 1}, "on_each_pair's_order": {"agree": 3, "disagree": 2, "too_close_to_tell": 1}}, "rev-vdW-DF2 against r²SCAN+rVV10": {"on_each_member's_sign": {"agree": 4, "disagree": 0}, "on_each_pair's_order": {"agree": 5, "disagree": 0, "too_close_to_tell": 1}, "mean_difference": 0.265, "mean_absolute_difference_as_percent_of_the_mean_size": 13.9, "mean_absolute_difference_in_changes_between_members_as_percent_of_their_mean_size": 23.0}, "vdW-DF2 against r²SCAN+rVV10": {"on_each_member's_sign": {"agree": 3, "disagree": 1}, "on_each_pair's_order": {"agree": 3, "disagree": 2, "too_close_to_tell": 1}, "mean_difference": 1.37, "mean_absolute_difference_as_percent_of_the_mean_size": 72.0, "mean_absolute_difference_in_changes_between_members_as_percent_of_their_mean_size": 383.0}}}]}